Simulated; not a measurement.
{"formula": "FePd3Cu", "space_group": "Cmcm", "property": "magnetic ground state among collinear orders", "method": {"name": "r²SCAN", "program": "dft", "known_error": "On metals of V to Ni other than oxides and halides in our tests, it told rightly whether a magnet has a net moment or is an antiferromagnet in 82 of 96, made strong magnets' net moments 14% too large on average, and gave moments to 13 of 22 that have no magnetic order. Its competing phases and elements may have used any of our builds. Put on one zero, their energies agreed within 0.13 meV per atom in nine of ten, but about one magnetic run in fifty ended in another state."}, "notes": ["The moments are spins alone, and a site's is that within a sphere whose radius is about 0.4 of its atom's shortest bond.", "A label such as Pd1 counts that element's sites, in the structure's order.", "Moments that are too large can reverse the polarisation's sign, as they do in iron.", "In our tests r²SCAN made most magnetic metals' net moments too large, a few by over half. A weak moment can be several times too large, and even a large one may not be real."], "caution": "Some of these results are doubtful; see the notes after them.", "values": {"magnetic_order": "ferromagnetic", "kind_of_order_is_decided_in_this_method": true, "net_moment_μB_per_formula_unit": 4.22, "magnetisation_T": 0.71, "site_moments_μB": {"Fe": 3.49, "Pd1": 0.28, "Pd2": 0.28, "Pd3": 0.25, "Cu": 0.05}, "spin_polarisation_at_fermi_level_percent": -40, "list_of_orders": [{"order": "parallel spins", "energy_meV_per_magnetic_atom": 0}, {"order": "spins opposed in none of the Fe–Fe pairs at 3.95 Å, none at 4.46 Å and all at 5.71 Å", "energy_meV_per_magnetic_atom": 14.4}, {"order": "spins opposed in none of the Fe–Fe pairs at 3.95 Å, all at 4.46 Å and all at 5.71 Å", "energy_meV_per_magnetic_atom": 49}, {"order": "spins opposed in none of the Fe–Fe pairs at 3.95 Å, all at 4.46 Å and none at 5.71 Å", "energy_meV_per_magnetic_atom": 52}, {"order": "spins opposed in all of the Fe–Fe pairs at 3.95 Å, half at 4.46 Å and half at 5.71 Å", "energy_meV_per_magnetic_atom": 147}]}, "structure": {"cell": {"a": 3.954, "b": 17.714, "c": 3.942}, "sites": [["Fe", "4c", 0, 0.1517, 0.25], ["Pd", "4c", 0, 0.5565, 0.25], ["Pd", "4c", 0, 0.75, 0.25], ["Pd", "4c", 0, 0.9427, 0.25], ["Cu", "4c", 0, 0.348, 0.25]], "relaxed_in": "r²SCAN", "starting_structure": "a guess, made by putting other elements into another crystal's structure, and relaxing or resizing it with learned potentials"}, "ground_state": {"method": "r²SCAN", "program": "dft", "energy_above_hull_meV_per_atom": 0}, "notes_on_the_results": {"notes": ["By their coarse meshes of k-points, the list's energies can be several meV off.", "The polarisation is averaged over about 0.1 eV, and is negative since it favours the minority spin.", "This is the lowest state found from ten collinear starts. The list's distances and energies, per Fe, are from rougher runs with fewer k-points, on the structure relaxed from parallel spins. With the two compared states relaxed and with the full k-points, the best other state lies 11.6 meV per Fe higher. The list leaves out further states, from +65 up."]}}